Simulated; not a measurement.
{"formula": "BaMo6Se6", "space_group": "P-6", "property": "Bader charges", "method": {"name": "r²SCAN, with Bader's analysis of the density", "program": "our DFT code", "known_error": "In our tests on over 100 crystals, our DFT code's and VASP's mean charges of an element differed by 0.01 e in the median, and by about 0.3 e at most, in perchlorates, where our DFT code's match a calculation with all the electrons."}, "notes": ["Sites are numbered by element in the order of the structure's list, and are given only where an element's atoms differ by 0.05 e or more.", "A Bader charge is not an oxidation state: in a salt it's usually smaller, and in an alloy it also counts how the atoms share the space.", "Our own script averages the atoms' charges, and gives any maximum of the density on a bond between two like atoms of a non-metal or metalloid to those atoms.", "Electrons between the atoms, as in an electride, count as an atom's unless the density has a maximum there."], "caution": "The crystal's structure or ground state is in some doubt; see the notes after the results.", "structure": {"cell": {"a": 9.003, "c": 4.493}, "sites": [["Ba", "1a", 0, 0, 0], ["Mo", "3j", 0.1831, 0.4853, 0], ["Mo", "3k", 0.1498, 0.6352, 0.5], ["Se", "3j", 0.3974, 0.3669, 0], ["Se", "3k", 0.0321, 0.3001, 0.5]], "relaxed_in": "r²SCAN", "starting_structure": "a guess, made by putting other elements into another crystal's structure, and relaxing or resizing it with learned potentials"}, "values": {"mean_charges_e": {"Ba": 1.46, "Mo": 0.64, "Se": -0.89}, "charges_of_unlike_sites_e": {"Mo1": 0.62, "Mo2": 0.67, "Se1": -0.84, "Se2": -0.94}, "mean_basin_volumes_Å3": {"Ba": 26.7, "Mo": 14.7, "Se": 31.9}}, "ground_state": {"method": "r²SCAN", "program": "our DFT code", "energy_above_hull_meV_per_atom": 0, "magnetic_order": "none"}, "notes_on_the_results": {"notes": ["The basins leave out 3% of the cell, where the density is under 0.001 electrons per bohr³.", "The remaining notes are on the crystal's structure and ground state.", "The ground state's bands, in r²SCAN, touch or overlap only slightly, and that functional can close a real gap."]}, "run_times": {"this_property": ["Our DFT code, r²SCAN single point with Bader charges (13 atoms, 396 k-points): 22 s on 16 vCPUs (AMD EPYC)."]}}